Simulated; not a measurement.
{"series": "The 180° wall on (100), with the tetragonal pattern reversed and the polar layers in register, moving so that the threefold oxygens pass through the cations' plane, into the next tetrahedron along c, in Hf₀.₅Zr₀.₅O₂ (ordered, in planes that alternate along c), on its own relaxed lattice, with a defect at (0, 0, 0) and (0.25, −0.25, −0.25) of the non-polar parent's cell, in a supercell of 192 sites", "what_changes": "the defect", "about": "These values are gathered from the members' own records, and the series may have further members that aren't given here. A pair of members is compared in the methods that have both. The methods disagree on it if two put it in opposite orders, each by more than any stated margin, and it's otherwise too close to tell if one is within that margin. Signs are counted likewise. A percentage is null where the mean size is within the margin. Agreement between methods doesn't show that they're right.", "quantities": [{"quantity": "the defect's binding energy to the wall, in eV"}, {"quantity": "the highest climb to pass the defect, in the harder direction, less the clean wall's barrier, in eV", "methods_and_checks": ["Plane-wave PAW DFT at 0 K in the DFT code. The structures are r²SCAN+rVV10's, and the other methods are single points on those, scaled to their own lattices. These barriers are for a periodic cell, and none has been checked against a measurement. In AlN eight defects' effects on one changed by 100% of their mean size, on average, in a cell of twice the area."], "members": [{"member": "La in place of Hf paired with a vacancy of O, with a charge of +1", "note": "Deep in B the defect shifted 1 of the rows beside it by over a third of a reversal. The defect's own distortion blurs where the wall lies, so the wall's places are only numbered, as the bands join them. A wall can slide as it relaxes, and several starts can end as one, so the numbered places needn't be those where it was put, nor evenly spaced. In 1 of the 7 relaxed structures, which are marked below, a host atom lies over 1 Å from its place in the clean cell, so the defect has changed its form there. Any value that rests on them includes that change, which in so narrow a cell can take in a whole layer of oxygen. Such a layer can be half reversed, so the wall's places are then only nominal, a lower form at one place may have been refused as another's, and one step's barrier isn't like for like with other defects'. At its lowest place the wall is partway through a step. Holding it there costs more for a larger area, so the binding depends on the defects' spacing. Switching carries one part of the defect along, and a wall that leaves it behind wasn't calculated.", "r²SCAN+rVV10": 1.256, "r²SCAN": 1.265, "PBEsol": 1.17, "LDA": 1.189, "HSE06": 1.31}, {"member": "Y in place of Hf paired with a vacancy of O, with a charge of +1", "note": "In 1 of the 7 relaxed structures, which are marked below, a host atom lies over 1 Å from its place in the clean cell, so the defect has changed its form there. Any value that rests on them includes that change, which in so narrow a cell can take in a whole layer of oxygen. Such a layer can be half reversed, so the wall's stated distances are then only nominal, a lower form at one place may have been refused as another's, and one step's barrier isn't like for like with other defects'. At 3 of its places the flat wall was no minimum, and all or part of it moved with no barrier. At its lowest place the wall is partway through a step. Holding it there costs more for a larger area, so the binding depends on the defects' spacing. Switching carries one part of the defect along, and a wall that leaves it behind wasn't calculated.", "r²SCAN+rVV10": 1.187, "r²SCAN": 1.199, "PBEsol": 1.113, "LDA": 1.122, "HSE06": 1.247}], "agreement": {"margin": 0.02, "all methods": {"on_each_member's_sign": {"agree": 2, "disagree": 0}, "on_each_pair's_order": {"agree": 1, "disagree": 0}}, "r²SCAN against r²SCAN+rVV10": {"on_each_member's_sign": {"agree": 2, "disagree": 0}, "on_each_pair's_order": {"agree": 1, "disagree": 0}, "mean_difference": 0.0105, "mean_absolute_difference_as_percent_of_the_mean_size": 0.9, "mean_absolute_difference_in_changes_between_members_as_percent_of_their_mean_size": 4.3}, "PBEsol against r²SCAN+rVV10": {"on_each_member's_sign": {"agree": 2, "disagree": 0}, "on_each_pair's_order": {"agree": 1, "disagree": 0}, "mean_difference": -0.08, "mean_absolute_difference_as_percent_of_the_mean_size": 6.5, "mean_absolute_difference_in_changes_between_members_as_percent_of_their_mean_size": 17.4}, "LDA against r²SCAN+rVV10": {"on_each_member's_sign": {"agree": 2, "disagree": 0}, "on_each_pair's_order": {"agree": 1, "disagree": 0}, "mean_difference": -0.066, "mean_absolute_difference_as_percent_of_the_mean_size": 5.4, "mean_absolute_difference_in_changes_between_members_as_percent_of_their_mean_size": 2.9}, "HSE06 against r²SCAN+rVV10": {"on_each_member's_sign": {"agree": 2, "disagree": 0}, "on_each_pair's_order": {"agree": 1, "disagree": 0}, "mean_difference": 0.057, "mean_absolute_difference_as_percent_of_the_mean_size": 4.7, "mean_absolute_difference_in_changes_between_members_as_percent_of_their_mean_size": 8.7}}}]}